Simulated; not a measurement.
{"series": "Ordered monolayers: R = octadecyl; bare Ag(111); 5.56 molecules per nm²", "what_changes": "the head", "about": "These values are gathered from the members' own records, and the series may have further members that aren't given here. A pair of members is compared in the methods that have both. The methods disagree on it if two put it in opposite orders, each by more than any stated margin, and it's otherwise too close to tell if one is within that margin. Signs are counted likewise. A percentage is null where the mean size is within the margin. Agreement between methods doesn't show that they're right.", "quantities": [{"quantity": "the energy of the equation, per molecule, in eV", "methods_and_checks": ["Plane-wave PAW DFT in VASP 6.6.1, at 0 K with no vibrations. rev-vdW-DF2 relaxed the structures, and r²SCAN+rVV10, optB88-vdW and BEEF-vdW are single points on those. These calculations missed our marks against measured monolayers, as their changes of work function are off by 69 to 87%, mostly too negative, and their energies are unchecked. A second, harder search of 55 random layers found a packing over 0.1 eV lower for 3 of them, by up to 0.3 eV (16%). It moved their changes of work function, which depend strongly on the packing, by about 0.14 eV (12%) on average, and by up to 1.6 eV."], "members": [{"member": "R–COOH → RCOO* + ½ H₂", "rev-vdW-DF2": -1.72, "r²SCAN+rVV10": -1.98, "optB88-vdW": -2.5, "BEEF-vdW": -0.88}, {"member": "R–C≡CH → RCC* + ½ H₂", "rev-vdW-DF2": -1.54, "r²SCAN+rVV10": -1.71, "optB88-vdW": -2.17, "BEEF-vdW": -0.79}, {"member": "R–NH₂ → RNH₂*", "note": "Not every molecule has a bond to the face, going by distances.", "rev-vdW-DF2": -1.97, "r²SCAN+rVV10": -2.08, "optB88-vdW": -2.65, "BEEF-vdW": -1.3}, {"member": "R–SH → RS* + ½ H₂", "rev-vdW-DF2": -2.16, "r²SCAN+rVV10": -2.32, "optB88-vdW": -2.79, "BEEF-vdW": -1.42}], "agreement": {"margin": 0.1, "all methods": {"on_each_member's_sign": {"agree": 4, "disagree": 0}, "on_each_pair's_order": {"agree": 4, "disagree": 0, "too_close_to_tell": 2}}, "r²SCAN+rVV10 against rev-vdW-DF2": {"on_each_member's_sign": {"agree": 4, "disagree": 0}, "on_each_pair's_order": {"agree": 5, "disagree": 0, "too_close_to_tell": 1}, "mean_difference": -0.175, "mean_absolute_difference_as_percent_of_the_mean_size": 9.5, "mean_absolute_difference_in_changes_between_members_as_percent_of_their_mean_size": 21.8}, "optB88-vdW against rev-vdW-DF2": {"on_each_member's_sign": {"agree": 4, "disagree": 0}, "on_each_pair's_order": {"agree": 6, "disagree": 0}, "mean_difference": -0.68, "mean_absolute_difference_as_percent_of_the_mean_size": 36.8, "mean_absolute_difference_in_changes_between_members_as_percent_of_their_mean_size": 23.7}, "BEEF-vdW against rev-vdW-DF2": {"on_each_member's_sign": {"agree": 4, "disagree": 0}, "on_each_pair's_order": {"agree": 5, "disagree": 0, "too_close_to_tell": 1}, "mean_difference": 0.75, "mean_absolute_difference_as_percent_of_the_mean_size": 40.6, "mean_absolute_difference_in_changes_between_members_as_percent_of_their_mean_size": 24.6}}}, {"quantity": "the change of work function, in eV", "methods_and_checks": ["Plane-wave PAW DFT in VASP 6.6.1, at 0 K with no vibrations. rev-vdW-DF2 relaxed the structures, and r²SCAN+rVV10, optB88-vdW and BEEF-vdW are single points on those. These calculations missed our marks against measured monolayers, as their changes of work function are off by 69 to 87%, mostly too negative, and their energies are unchecked. A second, harder search of 55 random layers found a packing over 0.1 eV lower for 3 of them, by up to 0.3 eV (16%). It moved their changes of work function, which depend strongly on the packing, by about 0.14 eV (12%) on average, and by up to 1.6 eV."], "members": [{"member": "R–COOH → RCOO* + ½ H₂", "rev-vdW-DF2": -0.33, "r²SCAN+rVV10": -0.21, "optB88-vdW": -0.24, "BEEF-vdW": -0.05}, {"member": "R–C≡CH → RCC* + ½ H₂", "rev-vdW-DF2": -1.66, "r²SCAN+rVV10": -1.65, "optB88-vdW": -1.58, "BEEF-vdW": -1.45}, {"member": "R–NH₂ → RNH₂*", "note": "Not every molecule has a bond to the face, going by distances.", "rev-vdW-DF2": -1.88, "r²SCAN+rVV10": -1.87, "optB88-vdW": -1.84, "BEEF-vdW": -1.77}, {"member": "R–SH → RS* + ½ H₂", "rev-vdW-DF2": -0.94, "r²SCAN+rVV10": -0.85, "optB88-vdW": -0.91, "BEEF-vdW": -0.69}], "agreement": {"margin": 0.3, "all methods": {"on_each_member's_sign": {"agree": 3, "disagree": 0, "too_close_to_tell": 1}, "on_each_pair's_order": {"agree": 5, "disagree": 0, "too_close_to_tell": 1}}, "r²SCAN+rVV10 against rev-vdW-DF2": {"on_each_member's_sign": {"agree": 3, "disagree": 0, "too_close_to_tell": 1}, "on_each_pair's_order": {"agree": 5, "disagree": 0, "too_close_to_tell": 1}, "mean_difference": 0.0575, "mean_absolute_difference_as_percent_of_the_mean_size": 4.8, "mean_absolute_difference_in_changes_between_members_as_percent_of_their_mean_size": 7.6}, "optB88-vdW against rev-vdW-DF2": {"on_each_member's_sign": {"agree": 3, "disagree": 0, "too_close_to_tell": 1}, "on_each_pair's_order": {"agree": 5, "disagree": 0, "too_close_to_tell": 1}, "mean_difference": 0.06, "mean_absolute_difference_as_percent_of_the_mean_size": 5.0, "mean_absolute_difference_in_changes_between_members_as_percent_of_their_mean_size": 4.1}, "BEEF-vdW against rev-vdW-DF2": {"on_each_member's_sign": {"agree": 3, "disagree": 0, "too_close_to_tell": 1}, "on_each_pair's_order": {"agree": 5, "disagree": 0, "too_close_to_tell": 1}, "mean_difference": 0.212, "mean_absolute_difference_as_percent_of_the_mean_size": 17.7, "mean_absolute_difference_in_changes_between_members_as_percent_of_their_mean_size": 10.2}}}]}